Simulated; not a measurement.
{"formula": "SrBiCuS3", "space_group": "Pnma", "property": "orbital make-up of the electronic states", "method": {"name": "r²SCAN, with Löwdin's projections of the states", "program": "our DFT code", "known_error": "In our tests on 61 crystals, our DFT code and VASP agreed within 0.05 eV on a centre and 1 point on a share nine times in ten, but another choice of orbitals often changes a share by 10 to 60% of itself, and typically moves a centre by 0.1 eV, or by 0.3 for an early metal's d and 0.7 for a metal's p."}, "notes": ["Our DFT code projects the states on free atoms' orbitals, made orthogonal by Löwdin's method, and our own script averages over energy, so counts and shares are approximate.", "A shell's centre is the mean energy of the middle 80% of its filled states, over all its element's atoms, and its marks are the means around their 10% and 90% points. Its count includes its share of the bonds, so a formally empty shell has one too.", "Energies are from the valence-band top, and states are counted down to −12 eV, or −17 for Bi 6s, Bi 6p and S 3p. A shell may have gaps between its marks, so its centre is a mean and needn't be a level. Weight in a distant band can pull a mark far out, and the centre too.", "The shares of the highest filled and the lowest empty state are means over any states that are degenerate with them. Those within 0.3 eV can differ, since a flatter band nearby can outweigh that state.", "The rest of the states lies in shells that aren't named, such as most elements' outer s, or in no orbital, as between the atoms. Most metals' empty p shells aren't projected on, so their neighbours' counts and shares take in part of that weight.", "The empty d shell of Sr is projected on for the shares, and not for the counts.", "The d shell of Sr is wide enough to take in part of the neighbours' states, so its weight in the filled states can be too high.", "These states are calculated without spin–orbit coupling, which would split Bi 6p.", "The remaining notes are on the crystal's structure and ground state.", "r²SCAN puts Cu's and Ag's filled d levels too high, so such a compound's gap is typically 0.6 to 1.1 eV too narrow, and can close.", "With spin–orbit coupling a gap in r²SCAN is usually too narrow, so it needn't be nearer the real one than the gap without."], "values": {"filled_shells": {"Bi 6s": {"electrons_per_atom": 1.9, "centre_eV": -10.69, "lower_mark_eV": -14.2, "upper_mark_eV": -4.4}, "Bi 6p": {"electrons_per_atom": 2.1, "centre_eV": null, "lower_mark_eV": null, "upper_mark_eV": -1.9}, "Cu 3d": {"electrons_per_atom": 9.8, "centre_eV": -1.73, "lower_mark_eV": -3.5, "upper_mark_eV": -0.6}, "S 3p": {"electrons_per_atom": 5.0, "centre_eV": -3.11, "lower_mark_eV": -5.0, "upper_mark_eV": -0.9}}, "shares_within_0.3_eV_of_the_valence_band_top_percent": {"Cu 3d": 46, "S 3p": 46, "Sr 4d": 3, "Bi 6p": 1, "Bi 6s": 1, "the rest": 3}, "shares_within_0.3_eV_of_the_conduction_band_bottom_percent": {"Bi 6p": 57, "S 3p": 19, "Sr 4d": 6, "Cu 3d": 2, "Bi 6s": 1, "the rest": 15}, "shares_of_the_highest_filled_state_percent": {"S 3p": 49, "Cu 3d": 42, "Sr 4d": 5, "Bi 6p": 1, "the rest": 4}, "shares_of_the_lowest_empty_state_percent": {"Bi 6p": 57, "S 3p": 18, "Cu 3d": 5, "Sr 4d": 4, "the rest": 16}}, "structure": {"cell": {"a": 11.722, "b": 4.022, "c": 11.429}, "sites": [["Sr", "4c", 0.1771, 0.25, 0.0048], ["Bi", "4c", 0.4824, 0.25, 0.8135], ["Cu", "4c", 0.2676, 0.25, 0.2831], ["S", "4c", 0.1261, 0.25, 0.443], ["S", "4c", 0.2869, 0.25, 0.6989], ["S", "4c", 0.4515, 0.25, 0.354]], "relaxed_in": "r²SCAN", "starting_structure": "a guess, made by putting other elements into another crystal's structure, and relaxing or resizing it with learned potentials"}, "ground_state": {"method": "r²SCAN", "program": "our DFT code", "energy_above_hull_meV_per_atom": 0, "magnetic_order": "none"}, "notes_on_the_results": {"notes": ["Part of Bi 6p lies far down, among the s bands, which pull its lower mark down to −12.4 eV, and can pull its centre too, which comes out at −4.92 eV, so neither is given as a value."]}, "run_times": {"this_property": ["Our DFT code, r²SCAN single point with density of states, 2 runs (24 atoms, 54 k-points, 350-point k-mesh for the density of states): 46 to 59 s each on 16 vCPUs (AMD EPYC).", "Of these, the runs added for the analysis of the shells (methods run: r²SCAN) used 12 vCPU-minutes.", "Of these, the runs added for the analysis of the band edges (methods run: r²SCAN) used 16 vCPU-minutes.", "A calculation may also rest on runs that weren't added for it."]}}